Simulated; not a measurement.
{"film": "amorphous In–Sn oxide (In:Sn = 1:1)", "atoms_in_a_cell": {"In": 28, "Sn": 28, "O": 98}, "method": "Plane-wave PAW calculations in our DFT code, on periodic amorphous cells of 52 to 72 metal atoms, which a learned potential quenched and r²SCAN relaxed. The other methods are single points there, and the nuclei are at rest. DD-PBE0 has 1/ε∞ of exact exchange, and HISS is a double range-separated hybrid. DD-RSH-CAM has Thomas and Fermi's range here, counting any filled outer d shells, which isn't fitted to ε(q) as the published method's is. In the gaps that share is 0.252 and that range 1.28 Å⁻¹, while for ε∞ DD-PBE0's share is 1.11 over r²SCAN's ε∞ of the cell. The structures are from the one k-point (¼, ¼, ¼), and the levels and masses from a 2×2×2 mesh that includes Γ. Permittivities are by perturbation theory, with the field on a shifted 2×2×2 mesh in r²SCAN, and at that one k-point in DD-PBE0, which lowered a hybrid's ε∞ by 1% in a cell of InGaZnO₄. The middle of the smooth cutoff is at 540 eV, or 510 in the hybrids and 570 in TASK, and the ageing's trials were at 330.", "film's_making": "The film is modelled by 6 cubic and periodic cells of 154 atoms, with no surface and no hydrogen of their own. They're fully oxidised (In at +3, Sn at +4), so no cation dopes them, and they have no carriers. A learned potential cooled each from a melt, at 30 K/ps from 1,900 to 700 K, at no pressure. Its cations began mixed at random, and cells so small can't show whether they would separate. 1 more of this film's cells was dropped for beginning to crystallise. r²SCAN relaxed the cells to zero pressure, though a cube keeps a shear stress, mostly of 1 to 2 GPa, and aged them: it put a vacancy (neutral, and +2) or a proton at each O, or a hydride beside each metal atom, relaxed, undid that and relaxed again, and kept forms that were over 0.04 eV lower with no O–O or metal–metal bond. A wider search can still find lower ones. A sputtered or ALD film isn't made so, and its structure may differ.", "definitions": "The gap is from the highest filled level to the lowest empty one. The former is a localised tail state, so it isn't a Tauc gap. An edge's zero is the electrostatic potential within 0.5 Å of the O nuclei, less the free atom's, as a mean. It depends on the PAW datasets, so only changes between films in one method mean anything. Those aren't band offsets, since the zero moves with O's neighbours, as a core level does. The mass is the mean of three at the conduction band's minimum, with no carriers. The ions' part is harmonic and at fixed strain, and one soft mode can raise it greatly, so a film's is its cells' median. A metal atom is bonded to each O within 2.65 Å for In and 2.6 Å for Sn. The number of atoms that a state is spread over is the inverse of the sum of their shares' squares. Bragg strength is the mean of the three largest |⟨exp(ik·r)⟩|², and crystal-like atoms are counted by Steinhardt's q₆, each for the more ordered of the cations and the anions. A cell that passed 0.35 or 25% was dropped.", "known_errors": "The following tests are of the same methods in amorphous In–Ga–Zn oxides, and not in this film. In one cell of InGaZnO₄, Γ alone gave gaps within 0.05 eV (1.1%) of this mesh's in r²SCAN, TASK, HSE06, PBE0, DD-RSH-CAM and G₀W₀, and finer meshes raised r²SCAN's ε∞ by 0.4%. G₀W₀'s gap there, at Γ, was 21% wider from HSE06 than from r²SCAN. Before any ageing, eight cells of InGaZnO₄ that were three times as large had mean gaps at Γ 11 ± 4% narrower in r²SCAN and 7 ± 2% in HSE06 than eight of 168 atoms (with standard errors). So the gap isn't converged in size, probably since a larger cell holds a deeper tail state. In r²SCAN those cells were 1.3 ± 0.8% denser, and their mean bonds 0.1 to 0.2% longer. For ten cells drawn at random across the films, r²SCAN in VASP (at 600 eV, with its own PAW datasets) gave gaps at Γ 1.2 to 2.7% narrower than our DFT code's, and pressures of 0.8 to 1.1 GPa, which our DFT code's stiffnesses turn into 0.8 to 1.2% more volume. With harder datasets, at 750 eV and Γ alone, one of them had −0.6 GPa.", "lab_check": "Measured amorphous oxides with Sn, Si or Mg were compared with the nearest of our films, or with a mean of two. Films with W, Al, Hf or any other added cation weren't checked, nor were any masses, edges or permittivities. Four densities, of In–Si and In–Sn oxides, were 7.2% off in r²SCAN (root mean square), and their changes by 60% of the measured ones, which misses our bars of 5 and 50%. In–Si's three were 5 to 9% too high and In–Sn's 4% too low, but they were measured in different ways. With no bar set, ours were 16 and 21% denser than an ALD Sn–Zn oxide and SnO₂ from solution. The peaks of nine In–O, Sn–O and Zn–O bond lengths were 0.8% off (root mean square), within our bar of 2%. Against six measured gaps of oxides with Sn or Mg, HSE06's were 17 to 45% too narrow (31% on average), which misses our bar of 15%, r²SCAN's 63% and TASK's 36%, while DD-RSH-CAM's were on average 18% too wide. HISS's and DD-PBE0's were 12 and 15% off, either way (root mean squares). No method gave the changes from film to film better than guessing none, though the papers' ways of reading a gap differ by about as much as their films do. A measured gap is an extrapolated onset, which leaves out the tail states that set these.", "network_in_r²SCAN": {"percent_of_atoms_by_their_number_of_bonds": {"In": {"4": 2, "5": 34, "6": 61, "7": 3}, "Sn": {"5": 22, "6": 76, "7": 2}, "O": {"2": 1, "3": 70, "4": 28, "5": 0}}, "bonds'_quartiles_Å": {"In–O": [2.108, 2.164, 2.244], "Sn–O": [2.022, 2.064, 2.116]}, "percent_of_linked_polyhedra_that_share": {"a corner": 69, "an edge": 30, "a face": 1}, "radius_of_a_cell's_widest_void_to_the_nuclei_Å": 2.5, "Bragg_strength": 0.19, "percent_of_crystal-like_atoms": 3, "mean_Bader_charges_e": {"In": 1.97, "Sn": 2.54, "O": -1.29}}, "edge_states_in_HSE06": {"highest_filled": {"atoms_that_it_is_spread_over": 5, "percent_on": {"In": 3, "Sn": 1, "O": 96}}, "lowest_empty": {"atoms_that_it_is_spread_over": 139, "percent_on": {"In": 23, "Sn": 23, "O": 54}}}, "warnings_on_these_values": ["permittivities: soft_polar_mode (in 6 of 6 cells)", "DD-PBE0's ε∞: coarse_field_mesh (in 6 of 6 cells)"], "values": {"gap, in eV": {"mean": {"r²SCAN": 1.06, "TASK": 1.91, "HSE06": 2.04, "HISS": 3.02, "DD-PBE0": 2.75, "DD-RSH-CAM": 3.49}, "standard_deviation_over_cells": {"r²SCAN": 0.24, "TASK": 0.27, "HSE06": 0.24, "HISS": 0.23, "DD-PBE0": 0.23, "DD-RSH-CAM": 0.23}}, "valence edge against a reference at the O atoms, in eV": {"mean": {"r²SCAN": -10.24, "TASK": -10.75, "HSE06": -10.98, "HISS": -12.03, "DD-PBE0": -11.4, "DD-RSH-CAM": -12.14}, "standard_deviation_over_cells": {"r²SCAN": 0.23, "TASK": 0.25, "HSE06": 0.22, "HISS": 0.22, "DD-PBE0": 0.22, "DD-RSH-CAM": 0.21}}, "conduction edge against a reference at the O atoms, in eV": {"mean": {"r²SCAN": -9.18, "TASK": -8.84, "HSE06": -8.94, "HISS": -9.01, "DD-PBE0": -8.65, "DD-RSH-CAM": -8.65}, "standard_deviation_over_cells": {"r²SCAN": 0.03, "TASK": 0.04, "HSE06": 0.04, "HISS": 0.04, "DD-PBE0": 0.04, "DD-RSH-CAM": 0.04}}, "electron's effective mass, in m₀": {"mean": {"r²SCAN": 0.204, "TASK": 0.25, "HSE06": 0.222}, "standard_deviation_over_cells": {"r²SCAN": 0.004, "TASK": 0.004, "HSE06": 0.003}}, "optical permittivity ε∞": {"mean": {"r²SCAN": 4.38, "DD-PBE0": 3.97}, "standard_deviation_over_cells": {"r²SCAN": 0.05, "DD-PBE0": 0.04}}, "ions' part of the static permittivity": {"median": {"r²SCAN": 11.3}, "standard_deviation_over_cells": {"r²SCAN": 0.9}}, "density, in g/cm³": {"mean": {"r²SCAN": 6.7}, "standard_deviation_over_cells": {"r²SCAN": 0.05}}, "mean In–O bond, in Å": {"mean": {"r²SCAN": 2.194}, "standard_deviation_over_cells": {"r²SCAN": 0.006}}, "mean Sn–O bond, in Å": {"mean": {"r²SCAN": 2.082}, "standard_deviation_over_cells": {"r²SCAN": 0.005}}, "mean number of bonds of In": {"mean": {"r²SCAN": 5.65}, "standard_deviation_over_cells": {"r²SCAN": 0.07}}, "mean number of bonds of Sn": {"mean": {"r²SCAN": 5.8}, "standard_deviation_over_cells": {"r²SCAN": 0.06}}, "mean number of bonds of O": {"mean": {"r²SCAN": 3.27}, "standard_deviation_over_cells": {"r²SCAN": 0.03}}}, "ageing_in_r²SCAN": {"trials": 5132, "distinct_lower_forms_found,_summed_over_their_rounds": 25, "lower_forms_taken": 15, "each_cell's_fall_in_energy_eV": [0.39, 1.06, 0.35, 0.45, 0.8, 0.92], "like_trials_afterwards_at_random_sites": 144, "falls_of_over_0.04_eV_in_those": []}, "note_on_the_runs": "A run of the ageing, or of its test, holds up to about 50 relaxations, of which only the longest gives the steps and atoms below. A figure in a warning there is one run's.", "run_times": ["anneals by molecular dynamics, and relaxations with a learned potential, and not DFT, 3 runs (154 atoms): 104 to 937 s each on one shared H100.", "r²SCAN relaxation of the atoms and the volume, in our DFT code, 20 runs (154 atoms): 24 to 254 s each on 16 vCPUs (AMD EPYC, Intel Xeon).", "rough r²SCAN relaxations that age the cell, in our DFT code, 1717 runs (153 to 155 atoms): 113 to 2,679 s each on 8 vCPUs (AMD EPYC, Intel Xeon).", "r²SCAN relaxations of the ageing's lower forms, in our DFT code, 14 runs (154 atoms): 51 to 276 s each on 16 vCPUs (AMD EPYC, Intel Xeon).", "permittivities by perturbation theory, in r²SCAN and then DD-PBE0, in our DFT code, 6 runs (154 atoms): 70 to 93 s each on one H100.", "single points in r²SCAN, TASK, HSE06, HISS, DD-PBE0, DD-RSH-CAM, with the search for lower states, in our DFT code, 6 runs (154 atoms): 147 to 165 s each on one H100.", "effective masses by perturbation theory, in r²SCAN, TASK and HSE06, in our DFT code, 6 runs (154 atoms): 19 to 25 s each on one H100.", "r²SCAN relaxations that test the cell's ageing, in our DFT code, 6 runs (153 to 155 atoms): 1,708 to 2,459 s each on 16 vCPUs (AMD EPYC 9755, Intel Xeon)."]}